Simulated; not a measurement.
{"formula": "Na5CaTaP4", "space_group": "Cc", "property": "Bader charges", "method": {"name": "r²SCAN, with Bader's analysis of the density", "program": "our DFT code", "known_error": "In our tests on over 100 crystals, our DFT code's and VASP's mean charges of an element differed by 0.01 e in the median, and by about 0.3 e at most, in perchlorates, where our DFT code's match a calculation with all the electrons."}, "notes": ["A Bader charge is not an oxidation state: in a salt it's usually smaller, and in an alloy it also counts how the atoms share the space.", "Our own script averages the atoms' charges, and gives any maximum of the density on a bond between two like atoms of a non-metal or metalloid to those atoms.", "The values leave out spin–orbit coupling.", "The remaining notes are on the crystal's structure and ground state.", "The gap in r²SCAN is typically 20 to 30% too narrow, by our tests."], "structure": {"cell": {"a": 9.205, "b": 15.996, "c": 7.183, "beta": 91.61}, "sites": [["Na", "4a", 0, 0.0338, 0], ["Na", "4a", 0.0094, 0.359, 0.3321], ["Na", "4a", 0.2271, 0.4303, 0.8032], ["Na", "4a", 0.2873, 0.0707, 0.3471], ["Na", "4a", 0.3018, 0.2663, 0.497], ["Ca", "4a", 0.2063, 0.2359, 0.0047], ["Ta", "4a", 0.0067, 0.1661, 0.6107], ["P", "4a", 0.0007, 0.3073, 0.7211], ["P", "4a", 0.01, 0.1711, 0.2793], ["P", "4a", 0.2165, 0.0981, 0.7355], ["P", "4a", 0.2878, 0.401, 0.1976]], "relaxed_in": "r²SCAN", "starting_structure": "a guess, made by putting other elements into another crystal's structure, and relaxing or resizing it with learned potentials"}, "values": {"mean_charges_e": {"Na": 0.82, "Ca": 1.44, "Ta": 1.49, "P": -1.76}, "mean_basin_volumes_Å3": {"Na": 10.6, "Ca": 14.8, "Ta": 16.2, "P": 44.5}}, "ground_state": {"method": "r²SCAN", "program": "our DFT code", "energy_above_hull_meV_per_atom": 0, "magnetic_order": "none"}, "run_times": {"this_property": ["Our DFT code, r²SCAN single point with Bader charges (22 atoms, 80 k-points): 32 s on 16 vCPUs (Intel Xeon)."]}}